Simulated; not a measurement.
{"property": "how strain changes a point defect's energies", "host": "quartz-type GeO2", "formula": "GeO2", "defect": "F on a site of O paired with Hf on a site of Ge", "symbol": "F_O–Hf_Ge", "method": "Plane-wave PAW DFT, in a supercell of 126 sites with one k-point away from Γ, Gaussian smearing of 0.01 eV and no symmetry, at 0 K and without vibrations, dispersion or spin–orbit coupling. Each charge starts from its own lowest site, structure and spin, which a search of many sites, rebonded shapes and random moves had found in r²SCAN and HSE06, without strain and with an older build. HSE06 relaxed the atoms to 0.005 eV/Å without strain, and to 0.01 at each strain of the series. DD-r²SCAN and r²SCAN each moved the atoms again, without strain. Each method has its own lattice and elastic constants, and its cutoff's middle is 510 eV in HSE06, 570 eV in DD-r²SCAN and 570 eV in r²SCAN. DD-r²SCAN is a dielectric-dependent global hybrid on r²SCAN, whose 33.9% of exact exchange is the inverse of r²SCAN's optical permittivity. Each relaxed cell was searched for lower electronic states. A strained one starts from the unstrained structure and magnetic order, so another form may come lower under strain. Dipoles come from the stress less the perfect supercell's, averaged over the defect's own symmetry. Charged formation energies have Kumagai and Oba's correction, with r²SCAN's static permittivity and its slope in the strain. Their dipoles take the band edge's own slope, in place of the program's estimated offset.", "known_error": "Against measurements, and as a share of their mean size, HSE06 missed the volumes of 12 dopants in Si, Ge, GaAs and diamond by 20% on average, the pressure shifts of 16 levels in Si, Ge, GaAs and InP by 19%, and the traceless dipoles of 6 defects in Si and diamond by 26%, with every clear sign right. Most of those levels' shifts are largely the band's own. No other host was checked, and so no oxide or nitride.", "definitions": "Strain and stress are positive in tension. The conventional cell's a lies along x and its b in the plane of x and y, and tensors are listed as xx, yy, zz, yz, xz and xy. The elastic dipole is minus the formation energy's slope in the strain, with the atoms' chemical potentials fixed. The relaxation volume is that energy's slope in the pressure, where 1 Å³ is 6.24 meV/GPa. It's the crystal's change of volume at a fixed number of sites. An atom's listed neighbours are only its nearest, and may leave out bonds that are over about a tenth longer. A charged defect's values depend on where its electrons go, and have the Fermi level tied to the valence band's top unless they name the conduction band. Where a strain splits either edge, dipoles and slopes take its mean, while the series takes the highest valence state and the lowest conduction one. Under biaxial strain the crystal is a film on the named plane with a free face, and under uniaxial stress a bar along the named direction with free sides, both by linear elasticity. Slopes are for the printed orientation under each equivalent plane or direction. The series takes at each sign the one that lowers the energy most, as if the defect could turn. The values hold only for the printed form and its copies under the host's symmetry. Any form on an unlike site or along an unlike bond wasn't strained, though it can lie close in energy and have slopes of the other sign.", "notes": ["By the search it can also take the charge -1, at which it wasn't strained."], "host_crystal": {"space_group": "P3_121", "a_b_c_Å": {"HSE06": [5.066, 5.066, 5.698], "DD-r²SCAN": [4.996, 4.996, 5.633], "r²SCAN": [4.987, 4.987, 5.675]}, "volume_per_atom_Å3": {"HSE06": 14.07, "DD-r²SCAN": 13.53, "r²SCAN": 13.58}, "bulk_modulus_GPa": {"HSE06": 37, "DD-r²SCAN": 39, "r²SCAN": 40}, "elastic_constants_in_HSE06_GPa": {"C11": 62, "C12": 19, "C13": 22, "C14": -3, "C24": 3, "C33": 99, "C44": 37, "C56": -3, "C66": 22}, "band_gap_eV": {"HSE06": 5.51, "DD-r²SCAN": 7.84, "r²SCAN": 4.22}, "gap_under_pressure_meV_per_GPa": {"HSE06": 56.0, "DD-r²SCAN": 51.3, "r²SCAN": 41.7}, "dipole_to_add_per_unit_charge_for_the_conduction_band_in_HSE06_eV": [2.2, 2.2, 1.5, 0.0, 0.0, 0.0]}, "states": [{"charge": 1, "net_spin_μB": 0, "structure_in_HSE06": {"point_group_within_0.1_Å": "1", "in_words": "One F has 1 Ge at 1.71 Å, and lies on a site of O, which in the perfect crystal has 2 neighbours at a mean 1.74 Å. One Hf lies between the sites, with 3 O at 1.89 to 1.93 Å, 1 O at 2.19 Å and 1 O at 2.48 Å. A site of Ge, which in the perfect crystal has 4 neighbours at a mean 1.74 Å, is empty, with 1 O at 1.80 Å, 1 F at 1.81 Å and 2 O at 2.01 to 2.02 Å from its middle. The host's other largest moves are O by 0.52 Å, O by 0.45 Å and O by 0.32 Å.", "nearest_atoms_Å": ["Hf 0.94 -0.74 -1.05", "F -0.99 0.65 1.21", "Ge -2.60 0.43 1.74", "O 0.28 0.94 -1.72", "O 1.83 -0.34 0.56", "O -0.70 -1.72 -0.85", "O 2.51 -0.60 -2.58", "O 2.30 -2.79 -1.31"]}, "Bader_charges_and_volumes_in_HSE06": "F -0.73 e and 17.8 Å³; Hf +2.73 e and 11.7 Å³; the perfect host's Ge +2.60 e and 7.5 Å³; the perfect host's O -1.30 e and 17.3 Å³", "elastic_dipole_eV": {"HSE06": [4.5, 0.7, 4.7, 1.3, 1.1, 3.2], "DD-r²SCAN": [3.9, 0.3, 4.3, 1.1, 1.0, 3.0], "r²SCAN": [3.8, 0.4, 4.2, 0.9, 0.6, 2.7]}, "relaxation_volume_Å3": {"HSE06": 13.0, "DD-r²SCAN": 10.5, "r²SCAN": 9.8}, "relaxation_volume_with_the_Fermi_level_at_the_conduction_band_Å3": {"HSE06": 21.9, "DD-r²SCAN": 18.8, "r²SCAN": 16.5}, "slopes_of_the_formation_energy": {"meV_per_%_of_biaxial_strain": {"(0 0 1)": {"HSE06": -31, "DD-r²SCAN": -25, "r²SCAN": -23}}, "meV_per_%_of_strain_under_uniaxial_stress": {"[1 0 0]": {"HSE06": -36, "DD-r²SCAN": -33, "r²SCAN": -30}, "[1 1 0]": {"HSE06": -35, "DD-r²SCAN": -31, "r²SCAN": -27}, "[0 1 0]": {"HSE06": 36, "DD-r²SCAN": 37, "r²SCAN": 34}}}}], "agreement_of_the_methods": "Each of the defect's volumes and slopes has 3 methods. Of the 6 that aren't close to zero, they agree on every sign, and their range is a median 23% of the largest size.", "series_in_HSE06": {"hydrostatic_pressure": {"volume_change_%": [-1.5, 0.0, 1.5], "pressure_GPa": [0.57, 0.0, -0.55], "band_gap_eV": [5.543, 5.513, 5.48], "charge_+1": {"change_in_formation_energy_meV": [46, 0, -48], "the_same_at_the_conduction_band_meV": [76, 0, -81], "mean_distance_from_F_to_its_1_nearest_Ge_Å": [1.71, 1.711, 1.711], "mean_distance_from_Hf_to_its_3_nearest_O_Å": [1.913, 1.914, 1.914]}}, "biaxial_strain_on_(0 0 1)": {"strain_%": [-2.0, -1.0, 0.0, 1.0, 2.0], "stress_GPa": [-1.51, -0.73, 0.0, 0.7, 1.36], "volume_change_per_unit_strain": 1.55, "band_gap_eV": [5.557, 5.546, 5.513, 5.474, 5.432], "rise_of_the_valence_top_beyond_its_mean_slope_meV": [26, 3, 0, 0, 0], "charge_+1": {"change_in_formation_energy_meV": [82, 33, 0, -34, -72], "the_same_at_the_conduction_band_meV": [126, 66, 0, -73, -153], "mean_distance_from_F_to_its_1_nearest_Ge_Å": [1.71, 1.711, 1.711, 1.711, 1.711], "mean_distance_from_Hf_to_its_3_nearest_O_Å": [1.913, 1.913, 1.914, 1.914, 1.915]}}, "uniaxial_stress_along_[1 0 0]_unless_another_is_named": {"strain_%": [-1.0, 0.0, 1.0], "stress_GPa": [-0.52, 0.0, 0.54], "volume_change_per_unit_strain": 0.58, "band_gap_eV": [5.525, 5.513, 5.498], "charge_+1": {"direction": ["[0 1 0]", null, "[1 0 0]"], "change_in_formation_energy_meV": [-35, 0, -40], "the_same_at_the_conduction_band_meV": [-23, 0, -55], "mean_distance_from_F_to_its_1_nearest_Ge_Å": [1.711, 1.711, 1.71], "mean_distance_from_Hf_to_its_3_nearest_O_Å": [1.914, 1.914, 1.915]}}}, "run_times": ["HSE06 relaxation and search for lower states of the perfect supercell, in the DFT code (126 atoms): 28 s on one H200.", "HSE06 relaxation and search for lower states, in the DFT code (126 atoms): 29 s on one H100.", "HSE06 relaxations and searches for lower states under strain of the perfect supercell, in the DFT code, 4 runs (126 atoms): 38 to 70 s each on one H200.", "HSE06 relaxations and searches for lower states under strain, in the DFT code (126 atoms): 214 s on one H100.", "DD-r²SCAN relaxation and search for lower states of the perfect supercell, in the DFT code (126 atoms): 34 s on one H200.", "DD-r²SCAN relaxation and search for lower states, in the DFT code (126 atoms): 43 s on one H100.", "r²SCAN relaxation and search for lower states of the perfect supercell, in the DFT code (126 atoms): 163 s on 8 vCPUs (AMD EPYC).", "r²SCAN relaxation and search for lower states, in the DFT code (126 atoms): 172 s on 8 vCPUs (AMD EPYC 9755)."]}